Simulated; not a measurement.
{"series": "Mg clusters on bare TiN(111), ending in Ti", "what_changes": "the number of atoms", "about": "These values are gathered from the members' own records, and the series may have further members that aren't given here. A pair of members is compared in the methods that have both. The methods disagree on it if two put it in opposite orders, each by more than any stated margin, and it's otherwise too close to tell if one is within that margin. Signs are counted likewise. A percentage is null where the mean size is within the margin. Agreement between methods doesn't show that they're right.", "quantities": [{"quantity": "binding of the last atom, against a lone adatom, in eV", "methods_and_checks": ["Slab DFT in our DFT code, on the lowest flat and heaped clusters that a search with learned potentials and DFT found. Each semilocal method relaxed those, and any hybrid's or VASP's values are single points. A positive binding is a gain. One that breaks or much stretches a bond of the slab counts as reacted, and is used only where no other was found, or where most clusters react. A cluster is heaped if an atom sits on top of others, or stands over 1.2 Å above one and clearly further from the slab, so an upright one counts. Any other is called flat, and can be tilted, puckered or even three-dimensional. Either may be a saddle. This method missed our own marks against measurements. In r²SCAN+rVV10, dimers' binding on metals had a median error of 47% (0.09 eV; always guessing the measured median gives 34%), too strong in 6 of 14, with the right sign in 10 of 11 changes over 0.1 eV. Lone atoms' binding, nearly all on metals, had a median error of 26% (0.53 eV; always guessing the measured median gives 15%), too strong in 21 of 26, with the right sign in 48 of 62 changes over 0.1 eV. Whether the flat cluster of six is the lower gave the observed wetting in 50 of 59 pairs, and wrongly said 'wets' in 9 and 'does not wet' in 0, while guessing that metals alone are wetted gets 50. No nitride, silica or passivated face was among these. The search can miss a form's lowest cluster, and the slab, its mesh or a sheet's cell can be too small. A search of twice the effort from another seed, on 25 random pairs whose surface mostly stays intact, ended over 0.1 eV lower for 8 of 129 structures and as much higher for 1 (by at most 1.2 eV, or 11% of that one's binding against free atoms). It found 6 forms that the first hadn't, and missed 3. With a denser mesh (and a metal one layer thicker) or a wider sheet, the binding per atom of 12 clusters of four against free atoms moved by at most 0.09 eV (2%). Heaped less flat moved by at most 0.11 eV (10% of its mean size), but for one case whose new search missed the lowest heap, by 2.0 eV."], "members": [{"member": "2 atoms", "note": "Its own record lists doubts.", "PBEsol": 0.02, "r²SCAN+rVV10": 0.03, "RPBE": 0.03}, {"member": "3 atoms", "note": "Its own record lists doubts.", "PBEsol": 0.15, "r²SCAN+rVV10": 0.15, "RPBE": 0.14}, {"member": "4 atoms", "note": "Its own record lists doubts.", "PBEsol": 0.17, "r²SCAN+rVV10": 0.18, "RPBE": 0.19}], "agreement": {"margin": 0.05, "all methods": {"on_each_member's_sign": {"agree": 2, "disagree": 0, "too_close_to_tell": 1}, "on_each_pair's_order": {"agree": 2, "disagree": 0, "too_close_to_tell": 1}}, "r²SCAN+rVV10 against PBEsol": {"on_each_member's_sign": {"agree": 2, "disagree": 0, "too_close_to_tell": 1}, "on_each_pair's_order": {"agree": 2, "disagree": 0, "too_close_to_tell": 1}, "mean_difference": 0.00667, "mean_absolute_difference_as_percent_of_the_mean_size": 5.9, "mean_absolute_difference_in_changes_between_members_as_percent_of_their_mean_size": 6.7}, "RPBE against PBEsol": {"on_each_member's_sign": {"agree": 2, "disagree": 0, "too_close_to_tell": 1}, "on_each_pair's_order": {"agree": 2, "disagree": 0, "too_close_to_tell": 1}, "mean_difference": 0.00667, "mean_absolute_difference_as_percent_of_the_mean_size": 11.8, "mean_absolute_difference_in_changes_between_members_as_percent_of_their_mean_size": 20.0}}}, {"quantity": "energy per atom over the bulk metal, in eV", "methods_and_checks": ["Slab DFT in our DFT code, on the lowest flat and heaped clusters that a search with learned potentials and DFT found. Each semilocal method relaxed those, and any hybrid's or VASP's values are single points. A positive binding is a gain. One that breaks or much stretches a bond of the slab counts as reacted, and is used only where no other was found, or where most clusters react. A cluster is heaped if an atom sits on top of others, or stands over 1.2 Å above one and clearly further from the slab, so an upright one counts. Any other is called flat, and can be tilted, puckered or even three-dimensional. Either may be a saddle. This method missed our own marks against measurements. In r²SCAN+rVV10, dimers' binding on metals had a median error of 47% (0.09 eV; always guessing the measured median gives 34%), too strong in 6 of 14, with the right sign in 10 of 11 changes over 0.1 eV. Lone atoms' binding, nearly all on metals, had a median error of 26% (0.53 eV; always guessing the measured median gives 15%), too strong in 21 of 26, with the right sign in 48 of 62 changes over 0.1 eV. Whether the flat cluster of six is the lower gave the observed wetting in 50 of 59 pairs, and wrongly said 'wets' in 9 and 'does not wet' in 0, while guessing that metals alone are wetted gets 50. No nitride, silica or passivated face was among these. The search can miss a form's lowest cluster, and the slab, its mesh or a sheet's cell can be too small. A search of twice the effort from another seed, on 25 random pairs whose surface mostly stays intact, ended over 0.1 eV lower for 8 of 129 structures and as much higher for 1 (by at most 1.2 eV, or 11% of that one's binding against free atoms). It found 6 forms that the first hadn't, and missed 3. With a denser mesh (and a metal one layer thicker) or a wider sheet, the binding per atom of 12 clusters of four against free atoms moved by at most 0.09 eV (2%). Heaped less flat moved by at most 0.11 eV (10% of its mean size), but for one case whose new search missed the lowest heap, by 2.0 eV."], "members": [{"member": "2 atoms", "note": "Its own record lists doubts.", "PBEsol": -0.42, "r²SCAN+rVV10": -0.38, "RPBE": -0.32}, {"member": "3 atoms", "note": "Its own record lists doubts.", "PBEsol": -0.47, "r²SCAN+rVV10": -0.43, "RPBE": -0.37}, {"member": "4 atoms", "note": "Its own record lists doubts.", "PBEsol": -0.49, "r²SCAN+rVV10": -0.46, "RPBE": -0.4}], "agreement": {"margin": 0.04, "all methods": {"on_each_member's_sign": {"agree": 3, "disagree": 0}, "on_each_pair's_order": {"agree": 2, "disagree": 0, "too_close_to_tell": 1}}, "r²SCAN+rVV10 against PBEsol": {"on_each_member's_sign": {"agree": 3, "disagree": 0}, "on_each_pair's_order": {"agree": 2, "disagree": 0, "too_close_to_tell": 1}, "mean_difference": 0.0367, "mean_absolute_difference_as_percent_of_the_mean_size": 8.0, "mean_absolute_difference_in_changes_between_members_as_percent_of_their_mean_size": 14.3}, "RPBE against PBEsol": {"on_each_member's_sign": {"agree": 3, "disagree": 0}, "on_each_pair's_order": {"agree": 2, "disagree": 0, "too_close_to_tell": 1}, "mean_difference": 0.0967, "mean_absolute_difference_as_percent_of_the_mean_size": 21.0, "mean_absolute_difference_in_changes_between_members_as_percent_of_their_mean_size": 14.3}}}, {"quantity": "heaped less flat, for the whole cluster (positive if flat is lower), in eV", "methods_and_checks": ["Slab DFT in our DFT code, on the lowest flat and heaped clusters that a search with learned potentials and DFT found. Each semilocal method relaxed those, and any hybrid's or VASP's values are single points. A positive binding is a gain. One that breaks or much stretches a bond of the slab counts as reacted, and is used only where no other was found, or where most clusters react. A cluster is heaped if an atom sits on top of others, or stands over 1.2 Å above one and clearly further from the slab, so an upright one counts. Any other is called flat, and can be tilted, puckered or even three-dimensional. Either may be a saddle. This method missed our own marks against measurements. In r²SCAN+rVV10, dimers' binding on metals had a median error of 47% (0.09 eV; always guessing the measured median gives 34%), too strong in 6 of 14, with the right sign in 10 of 11 changes over 0.1 eV. Lone atoms' binding, nearly all on metals, had a median error of 26% (0.53 eV; always guessing the measured median gives 15%), too strong in 21 of 26, with the right sign in 48 of 62 changes over 0.1 eV. Whether the flat cluster of six is the lower gave the observed wetting in 50 of 59 pairs, and wrongly said 'wets' in 9 and 'does not wet' in 0, while guessing that metals alone are wetted gets 50. No nitride, silica or passivated face was among these. The search can miss a form's lowest cluster, and the slab, its mesh or a sheet's cell can be too small. A search of twice the effort from another seed, on 25 random pairs whose surface mostly stays intact, ended over 0.1 eV lower for 8 of 129 structures and as much higher for 1 (by at most 1.2 eV, or 11% of that one's binding against free atoms). It found 6 forms that the first hadn't, and missed 3. With a denser mesh (and a metal one layer thicker) or a wider sheet, the binding per atom of 12 clusters of four against free atoms moved by at most 0.09 eV (2%). Heaped less flat moved by at most 0.11 eV (10% of its mean size), but for one case whose new search missed the lowest heap, by 2.0 eV."], "members": [{"member": "3 atoms", "note": "Its own record lists doubts.", "PBEsol": 1.61, "RPBE": 1.28}, {"member": "4 atoms", "note": "Its own record lists doubts.", "PBEsol": 1.46, "r²SCAN+rVV10": 1.41, "RPBE": 1.19}], "agreement": {"margin": 0.05, "all methods": {"on_each_member's_sign": {"agree": 2, "disagree": 0}, "on_each_pair's_order": {"agree": 1, "disagree": 0}}, "RPBE against PBEsol": {"on_each_member's_sign": {"agree": 2, "disagree": 0}, "on_each_pair's_order": {"agree": 1, "disagree": 0}, "mean_difference": -0.3, "mean_absolute_difference_as_percent_of_the_mean_size": 19.5, "mean_absolute_difference_in_changes_between_members_as_percent_of_their_mean_size": 40.0}}}]}